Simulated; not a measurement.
{"formula": "CsNpF8", "space_group": "P4/nmm", "property": "effective masses", "method": {"name": "r²SCAN without spin–orbit coupling or phonons, as the bare bands' conductivity masses, averaged over each edge's carriers at 300 K", "program": "The DFT code and BoltzTraP2 26.3.1"}, "notes": ["A carrier's mass is the harmonic mean over directions.", "The distance to the next band is the least at one k-point, among the states within 0.1 eV of the edge.", "A density-of-states mass gives the effective density of states at 300 K, and can lie under the conductivity mass where a band isn't parabolic.", "Values are capped at 50 mₑ. A heavier mass is only rough, and the interpolation's noise can make it far too light.", "In reality an actinide's 5f bands are much changed by spin–orbit coupling and by correlation, which are left out, so the figures for any edge that is made of them are only a rough guide.", "The remaining notes are on the crystal's structure and ground state.", "Where empty 5f levels set the gap, that in r²SCAN can be far narrower than a hybrid functional's, and we haven't tested it against measurement.", "With spin–orbit coupling a gap in r²SCAN is usually too narrow, so it needn't be nearer the real one than the gap without."], "caution": "Some of these results are doubtful; see the notes after them.", "values": {"electron_mass_mₑ": "over 50", "electron_masses_by_direction_mₑ": {"in the ab plane": "over 50", "along c": 43}, "electron_density_of_states_mass_mₑ": 44, "effective_density_of_conduction_states_at_300_K_per_cm3": 7.4e+21, "conduction_bottom_at": "A", "distance_to_the_next_conduction_band_eV": 0.0, "hole_mass_mₑ": 21, "hole_masses_by_direction_mₑ": {"in the ab plane": 18, "along c": 35}, "hole_density_of_states_mass_mₑ": 26, "effective_density_of_valence_states_at_300_K_per_cm3": 3.3e+21, "valence_top_at": "Z", "distance_to_the_next_valence_band_eV": 0.0}, "structure": {"origin_choice": 2, "cell": {"a": 7.893, "c": 5.493}, "sites": [["Cs", "2a", 0.75, 0.25, 0], ["Np", "2c", 0.25, 0.25, 0.3991], ["F", "8i", 0.25, 0.0317, 0.6044], ["F", "8j", 0.0964, 0.0964, 0.1866]], "relaxed_in": "r²SCAN", "starting_structure": "a guess, made by putting other elements into another crystal's structure, and relaxing or resizing it with learned potentials"}, "ground_state": {"method": "r²SCAN", "program": "dft", "energy_above_hull_meV_per_atom": 0, "magnetic_order": "none"}, "notes_on_the_results": {"notes": ["Electrons, whose edge lies at A: 87 mₑ in the ab plane and 43.1 along c, with a harmonic mean of 65. Their density-of-states mass, with all bands and valleys, is 44.2 mₑ. Four bands meet at the edge, to within 5 meV.", "The valence band comes within 0.02 eV of its top at A too.", "With spin–orbit coupling the valence top is at Γ, so the holes' masses may differ from these."], "on_the_method": {"known_error": "We have no test on bands as narrow as its electrons' and holes', whose masses depend strongly on the functional, and whose real carriers often hop as small polarons."}}, "run_times": {"this_property": ["r²SCAN single point with band energies, 2 runs (20 atoms, 24 k-points): 20 s (bands at 1 k-point) and 38 s (bands at 26 k-points) on 4 vCPUs (Intel Xeon).", "r²SCAN single point with band energies, 4 runs (20 atoms, 24 k-points): from 14 s (bands at 101 k-points) to 49 s (bands at 320 k-points) on 16 vCPUs, summing to 2.2 min.", "BoltzTraP2, band interpolation and Boltzmann transport (20 atoms, 24 bands, 223 irreducible k-points): 7 s on 4 vCPUs (AMD EPYC).", "Together these used 40 vCPU-minutes."]}}